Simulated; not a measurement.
{"material": "amorphous C₇₀Si₃₀ at 2.686 g/cm³", "nominal_atomic_percent": {"C": 70.0, "Si": 30.0}, "how_its_cells_were_made": "Learned potentials (NEPs) cooled 6 melts of about 100 atoms (starting temperature 3900 to 4400 K) at 8.5 to 39 K/ps, at the stated density. Of several coolings of each, the amorphous one of lowest energy was annealed by the learned potential PET-MAD. The amorphous ones were 2 from NEP89. VASP, in r²SCAN+rVV10 without spin, then relaxed each glass's atoms at 0 K. Springs hindered gas molecules from forming while it was hot. The density is an input. So fast a quench leaves far more dangling bonds than a real film has, and the composition may really crystallise or unmix.", "no_result": "Its thermal conductivity was to be calculated by the theory of Allen and Feldman, in r²SCAN+rVV10 by our DFT code. Our mean needs 3 amorphous cells with a value, and it had 2.", "notes_on_the_results": {"remarks": ["4 of the 6 melts ended with crystallites or stacked layers, and are left out."]}, "run_times": ["r²SCAN+rVV10 relaxation, perturbation theory and Allen–Feldman sums in our DFT code, 2 runs (100 atoms): 383 to 406 s each on 16 vCPUs (AMD EPYC)."]}